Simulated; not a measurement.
{"film": "amorphous InGaZnO₄ (cooled at 3 K/ps)", "defect": "one added Cl", "series": "Added Cl atoms in amorphous InGaZnO₄ (cooled at 3 K/ps), from site to site", "method": "Plane-wave PAW DFT in our DFT code, at the one k-point (¼, ¼, ¼) and at the film's own fixed lattice. r²SCAN found the structures, with the middle of a smooth cutoff at 330 eV in the searches and then at 540 eV. HSE06, DD-PBE0 and HISS are single points at those structures, at 510 eV. DD-PBE0 has 1/ε∞ = 0.275 of exact exchange, by the film's calculated ε∞, and HISS is a double range-separated hybrid. An even number of electrons was relaxed without spin, and then tested for a lower magnetic state in r²SCAN, but not in the hybrids. \"HSE06, relaxed\" is no single point, but has each structure converged again in HSE06. At each charge DFT relaxed starting structures about the site. Where a first round of those gave a form of the wanted sort, with an even number of electrons, a learned potential proposed more. The lowest form of that sort was taken, which needn't be the lowest in the cell. Where hops were searched, it then settled, step by step, into any lower minimum that it reaches with its charge kept, either over less than 0.2 eV or, if that minimum is no hop away, by a way no higher than its lowest hop. The film wasn't annealed about it. Only the ion Cl⁻ was searched, between the film's atoms or in the place of an O that it pushes out. The first starts lay within about 3.5 Å of the chosen O, and were followed wherever they relaxed to. A hop moves the defect by over 1.5 Å, or changes which anions are bonded to each other. It keeps its charge all the way, and in r²SCAN has a barrier back of at least 0.15 eV. Ways on which the charge leaves for a band weren't aimed at, and don't count. A move of under 2.5 Å counts only if the ion both loses a metal and gains one. Changing places with an O was hardly searched. A hop may only cross the void that it's in, and leaving that can take several times as much, so the lowest doesn't show how mobile it is. A hop's barrier is r²SCAN's highest saddle over the start, with no zero-point energy or correction for images. Where it has several, those within 0.1 eV of that one were tested too, and some lower ones, as where its prefactor is large. Its rate adds the waiting time over any of them that lengthens the wait by a quarter or more in some method. An untested one may still be the slowest. A rate is along that one way, and counts no time in any minimum but the start. A hop's end may fall further. A single hop may be undone, so these aren't the activation energies of diffusion. Climbing-image nudged elastic bands (NEBs) ran towards the likeliest neighbouring minima. A saddle was sought at each hump, and any that converged was relaxed down both sides, until saddles, or NEBs with no hump, joined the two ends, or a few rounds had run. The lowest hops found are given, with each sort of end in turn. Rates are from harmonic transition-state theory with quantum modes and no thermal expansion, times Skodje and Truhlar's tunnelling factor for a parabolic barrier. A prefactor is one saddle's rate divided by exp(−barrier/kT), so it includes the zero-point energy, which the barrier leaves out. Every method's rate has r²SCAN's prefactor, in which any other mode within 15 cm⁻¹ of zero counts as 15. The modes are the whole cell's, at the lower cutoff. Structures and charges are r²SCAN's. A way that was still unjoined after a few rounds of NEBs was dropped, unless those put it under every joined hop, in which case more were run. In, Ga and Zn count as bonded to O, F or N within 2.65, 2.35 and 2.5 Å, and to Cl within 0.35 more. Two anions are bonded within 2.1 Å, or 2.3 with Cl. A metal's count of O leaves out an added O₂. Its bond to O is broken or made if it passes that length by 0.15 Å on both sides.", "film's_making": "The film is modelled by 8 cubic, periodic and stoichiometric cells of 168 atoms, with no surface and no hydrogen of their own. A learned potential cooled each from a melt, at 3 K/ps from 1,900 to 700 K, at no pressure. r²SCAN relaxed the cells to zero pressure, though a cube keeps a shear stress of about 1 GPa, and aged them: it put a vacancy (neutral, and +2) or a proton at each O, or a hydride beside each metal atom, relaxed, undid that and relaxed again, and kept any form that was over 0.04 eV lower with no O–O or metal–metal bond. A wider search can still find lower ones. A sputtered or ALD film isn't made so, and its structure may differ.", "known_errors": "At 14 sites of seven such defects in two compositions, r²SCAN's search was repeated with about twice the starts and paths. Two, of F and Cl in an O's place, found lower starts and hadn't ended. Of the others' 14 lowest barriers, eight stayed within 0.05 eV, and six fell, by 3 to 23%, so a lower hop is often missed. Converged again in cells four times as large, in r²SCAN at the lower cutoff, 13 barriers moved by 0.06 eV (root mean square; 4% of their mean), and one of them by about 20%. Another, which moves 26 atoms, didn't converge there. At the same structures, 94 r²SCAN barriers, none of them O₂'s, differed in VASP by 0.05 eV (root mean square; 4% of their mean), and the oxide ion's by 9%. Against the RPA at the same structures, 131 barriers of F, Cl, N₂ and the oxide ion differed by 8% in r²SCAN, 4% in HSE06, 5% in DD-PBE0 and 14% in HISS (root mean squares, over their mean of 1.3 eV). These defects' prefactors weren't tested, and nor was the harmonic approximation.", "lab_check": "We know of no measured barrier or rate that is surely this defect's, so these values are unchecked.", "cell": {"atoms": "In24 Ga24 Zn24 O96", "side_Å": 12.9, "film's_density_g/cm³": 5.88}, "site": "cell 6, site 88, an O that was chosen at random, apart from its cell's others", "charges": [{"charge": "−1", "start": {"it_is": "a chloride ion", "its_anions": [{"atom": "Cl", "its_metals_(and_how_many_O_each_has)": "Ga at 2.56 Å (4 O), Zn at 2.78 Å (5 O), Zn at 2.79 Å (4 O)", "Bader_charge_e": -0.71}]}, "search": "21 relaxations at neighbouring places, 30 NEBs and 15 saddles, some of which may be the same", "hops": [{"hop": "Cl moves to another place", "its_move_Å": 4.42, "its_metals": {"kept": "none", "lost": "GaZn2", "gained": "GaZn2"}, "saddles_on_the_way": 1, "film's_change": {"furthest_move": "Cl by 4.42 Å", "move_over_0.5_Å": "1 Cl, 2 O and 2 In", "bonds_broken": "2 In–O, 1 Ga–O and 3 Zn–O", "bonds_made": "2 In–O and 2 Zn–O"}, "saddle": {"its_unstable_mode_moves_most": "O", "its_anions": [{"atom": "Cl", "its_metals_(and_how_many_O_each_has)": "Zn at 2.35 Å (4 O), Zn at 2.48 Å (4 O), Ga at 2.68 Å (4 O), In at 2.81 Å (5 O)", "Bader_charge_e": -0.66}], "moving_O's_metals": "Ga at 1.83 Å (4 O), Ga at 1.84 Å (4 O)", "atoms_within_3.5_Å_of_the_moving_O_xyz": "O 0.00 0.00 0.00; Ga 1.30 -1.10 -0.69; Ga -1.33 1.16 0.55; Zn 0.95 -0.54 2.29; Zn -0.33 1.42 -2.15; O 1.22 2.14 -1.19; O 2.25 -1.31 0.94; O -0.48 2.70 0.95; O -2.62 0.11 1.34; O -2.13 1.69 -1.11; Ga 1.42 2.38 0.98; O -0.64 -2.90 0.08; O 1.24 1.31 2.58; In -2.04 -2.03 1.37; O 0.99 -2.21 -2.10; O 2.81 -0.37 -1.58; Cl -2.59 -1.53 -1.34; O -0.77 -1.30 2.94", "imaginary_wavenumber_cm⁻¹": 103}, "end": {"it_is": "a chloride ion", "its_anions": [{"atom": "Cl", "its_metals_(and_how_many_O_each_has)": "Zn at 2.39 Å (4 O), Zn at 2.41 Å (4 O), Ga at 2.63 Å (4 O)", "Bader_charge_e": -0.68}]}, "end_over_the_start_eV": {"r²SCAN": 0.55, "HSE06": 0.53, "DD-PBE0": 0.51, "HISS": 0.4}, "barrier_eV": {"r²SCAN": 0.89, "HSE06": 1.0, "DD-PBE0": 1.01, "HISS": 1.1, "HSE06, relaxed": 1.0}, "barrier's_range_across_methods": {"eV": 0.2, "percent_of_their_mean": 20}, "zero-point_change_eV": -0.04, "rates": {"100 °C": {"prefactor_THz": 130.0, "log10_of_the_rate_per_second": {"r²SCAN": 2.1, "HSE06": 0.6, "DD-PBE0": 0.4, "HISS": -0.7, "HSE06, relaxed": 0.6}, "range_in_decades": 2.8}, "250 °C": {"prefactor_THz": 120.0, "log10_of_the_rate_per_second": {"r²SCAN": 5.5, "HSE06": 4.4, "DD-PBE0": 4.3, "HISS": 3.5, "HSE06, relaxed": 4.5}, "range_in_decades": 2.0}, "400 °C": {"prefactor_THz": 120.0, "log10_of_the_rate_per_second": {"r²SCAN": 7.4, "HSE06": 6.6, "DD-PBE0": 6.5, "HISS": 5.9, "HSE06, relaxed": 6.6}, "range_in_decades": 1.5}}, "notes": ["At the end, relaxing in HSE06 led to another structure, with a move of 0.5 Å, so that has no value."]}, {"hop": "Cl moves to another place", "its_move_Å": 4.02, "its_metals": {"kept": "Zn", "lost": "GaZn", "gained": "Ga2Zn"}, "saddles_on_the_way": 1, "film's_change": {"furthest_move": "Cl by 4.02 Å", "move_over_0.5_Å": "1 Cl and 3 O", "bonds_broken": "1 In–O and 1 Zn–O"}, "saddle": {"its_unstable_mode_moves_most": "Cl", "its_anions": [{"atom": "Cl", "its_metals_(and_how_many_O_each_has)": "Ga at 2.45 Å (4 O), Ga at 2.47 Å (4 O), Zn at 2.47 Å (4 O), Zn at 2.78 Å (4 O)", "Bader_charge_e": -0.68}], "atoms_within_3.5_Å_of_the_moving_Cl_xyz": "Cl 0.00 0.00 0.00; Ga -0.76 1.84 1.42; Ga 0.62 1.75 -1.63; Zn -1.93 -1.07 1.12; O 1.37 -1.95 -1.05; O -0.39 2.66 -0.28; O -1.24 0.28 2.39; Zn 2.00 -1.78 0.78; O -1.33 -2.72 0.17; O 0.69 0.29 -2.96; Ga -0.25 -2.77 -1.32; O 2.36 1.70 -1.05", "imaginary_wavenumber_cm⁻¹": 70}, "end": {"it_is": "a chloride ion", "its_anions": [{"atom": "Cl", "its_metals_(and_how_many_O_each_has)": "Zn at 2.34 Å (4 O), Zn at 2.58 Å (4 O), Ga at 2.58 Å (4 O), Ga at 2.66 Å (4 O)", "Bader_charge_e": -0.69}]}, "end_over_the_start_eV": {"r²SCAN": 1.13, "HSE06": 1.05, "DD-PBE0": 1.03, "HISS": 0.95, "HSE06, relaxed": 1.03}, "barrier_eV": {"r²SCAN": 1.56, "HSE06": 1.48, "DD-PBE0": 1.47, "HISS": 1.38, "HSE06, relaxed": 1.48}, "barrier's_range_across_methods": {"eV": 0.18, "percent_of_their_mean": 12}, "zero-point_change_eV": 0.04, "rates": {"100 °C": {"prefactor_THz": 0.97, "log10_of_the_rate_per_second": {"r²SCAN": -9.1, "HSE06": -8.0, "DD-PBE0": -7.8, "HISS": -6.6, "HSE06, relaxed": -7.9}, "range_in_decades": 2.4}, "250 °C": {"prefactor_THz": 1.3, "log10_of_the_rate_per_second": {"r²SCAN": -2.9, "HSE06": -2.2, "DD-PBE0": -2.0, "HISS": -1.2, "HSE06, relaxed": -2.1}, "range_in_decades": 1.7}, "400 °C": {"prefactor_THz": 1.4, "log10_of_the_rate_per_second": {"r²SCAN": 0.5, "HSE06": 1.1, "DD-PBE0": 1.2, "HISS": 1.8, "HSE06, relaxed": 1.1}, "range_in_decades": 1.4}}}], "barriers_of_the_other_hops_that_were_found,_in_r²SCAN_at_the_lower_cutoff_eV": [2.63, 2.73]}], "note_on_the_runs": "A run of rough relaxations has up to four, with the time of all and the steps of the longest.", "run_times": ["rough r²SCAN relaxations of a search, in our DFT code, 6 runs (169 atoms): 279 to 2,551 s each on 4 vCPUs (AMD EPYC, Intel Xeon).", "rough r²SCAN bands, with their saddles and descents, in our DFT code, 30 runs (169 atoms): 304 to 10,942 s each on 4 vCPUs (AMD EPYC, Intel Xeon).", "r²SCAN saddle search and single point, in our DFT code, 2 runs (169 atoms): 262 to 688 s each on 8 vCPUs (Intel Xeon).", "single points in HSE06, DD-PBE0, HISS, with the search for lower states, in our DFT code, 3 runs (169 atoms): 44 to 84 s each on one H100.", "HSE06 saddle search and single point, in our DFT code (169 atoms): 32 s on one H100.", "r²SCAN relaxation and single point, in our DFT code, 2 runs (169 atoms): 489 to 545 s each on 8 vCPUs (Intel Xeon).", "HSE06 relaxation and single point, in our DFT code, 2 runs (169 atoms): 30 to 48 s each on one H100.", "the whole cell's rough r²SCAN force constants, by finite differences, in our DFT code, 3 runs (169 atoms): 174 to 220 s each on one H100.", "single points in HSE06, DD-PBE0, HISS, with the search for lower states, in our DFT code (169 atoms): 944 s on 16 vCPUs (Intel Xeon).", "HSE06 saddle search and single point, in our DFT code (169 atoms): 1,359 s on 16 vCPUs (AMD EPYC)."]}